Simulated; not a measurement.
{"series": "The 180° wall on (10-10), the zigzag inversion boundary IDB*, in ZnO, on its own relaxed lattice, with a defect at (0.667, 0.333, 0) of the non-polar parent's cell, in a supercell of 216 sites", "what_changes": "the defect", "about": "These values are gathered from the members' own records, and the series may have further members that aren't given here. A pair of members is compared in the methods that have both. The methods disagree on it if two put it in opposite orders, each by more than any stated margin, and it's otherwise too close to tell if one is within that margin. Signs are counted likewise. A percentage is null where the mean size is within the margin. Agreement between methods doesn't show that they're right.", "quantities": [{"quantity": "the defect's binding energy to the wall, in eV", "methods_and_checks": ["Plane-wave PAW DFT at 0 K in the DFT code. The structures are r²SCAN+rVV10's, and the other methods are single points on those, scaled to their own lattices. No measured binding energy was found. In cells of 1.5 to 2.25 times the area, those of 54 cases in wurtzites changed on average by 7% of their mean size (one more took another form), three in PbTiO₃ by 27% and nine in HfO₂ by 23%."], "members": [{"member": "a proton bound to O, with a charge of +1", "note": "Deep in A the defect shifted 1 of the rows beside it by over a third of a reversal. Deep in B the defect shifted 1 of the rows beside it by over a third of a reversal. ", "r²SCAN+rVV10": 0.403, "r²SCAN": 0.366, "PBEsol": 0.351, "LDA": 0.393, "HSE06": 0.332}, {"member": "a vacancy of O, neutral", "r²SCAN+rVV10": 0.096, "r²SCAN": 0.091, "PBEsol": 0.087, "LDA": 0.102, "HSE06": 0.074}, {"member": "a vacancy of O, with a charge of +2", "r²SCAN+rVV10": 0.277, "r²SCAN": 0.262, "PBEsol": 0.252, "LDA": 0.277, "HSE06": 0.247}], "agreement": {"margin": 0.02, "all methods": {"on_each_member's_sign": {"agree": 3, "disagree": 0}, "on_each_pair's_order": {"agree": 3, "disagree": 0}}, "r²SCAN against r²SCAN+rVV10": {"on_each_member's_sign": {"agree": 3, "disagree": 0}, "on_each_pair's_order": {"agree": 3, "disagree": 0}, "mean_difference": -0.019, "mean_absolute_difference_as_percent_of_the_mean_size": 7.3, "mean_absolute_difference_in_changes_between_members_as_percent_of_their_mean_size": 10.4}, "PBEsol against r²SCAN+rVV10": {"on_each_member's_sign": {"agree": 3, "disagree": 0}, "on_each_pair's_order": {"agree": 3, "disagree": 0}, "mean_difference": -0.0287, "mean_absolute_difference_as_percent_of_the_mean_size": 11.1, "mean_absolute_difference_in_changes_between_members_as_percent_of_their_mean_size": 14.0}, "LDA against r²SCAN+rVV10": {"on_each_member's_sign": {"agree": 3, "disagree": 0}, "on_each_pair's_order": {"agree": 3, "disagree": 0}, "mean_difference": -0.00133, "mean_absolute_difference_as_percent_of_the_mean_size": 2.1, "mean_absolute_difference_in_changes_between_members_as_percent_of_their_mean_size": 5.2}, "HSE06 against r²SCAN+rVV10": {"on_each_member's_sign": {"agree": 3, "disagree": 0}, "on_each_pair's_order": {"agree": 3, "disagree": 0}, "mean_difference": -0.041, "mean_absolute_difference_as_percent_of_the_mean_size": 15.9, "mean_absolute_difference_in_changes_between_members_as_percent_of_their_mean_size": 16.0}}}, {"quantity": "the barrier of the step through the defect, as the mean of its two directions, less the clean wall's, in eV", "methods_and_checks": ["Plane-wave PAW DFT at 0 K in the DFT code. The structures are r²SCAN+rVV10's, and the other methods are single points on those, scaled to their own lattices. These barriers are for a periodic cell, and none has been checked against a measurement. In AlN eight defects' effects on one changed by 100% of their mean size, on average, in a cell of twice the area. The wall was held flat, so that all the rows of atoms in one plane reverse together. A wall that moves row by row meets lower barriers."], "members": [{"member": "a proton bound to O, with a charge of +1", "note": "Deep in A the defect shifted 1 of the rows beside it by over a third of a reversal. Deep in B the defect shifted 1 of the rows beside it by over a third of a reversal. ", "r²SCAN+rVV10": -0.338, "r²SCAN": -0.295, "PBEsol": -0.373, "LDA": -0.462, "HSE06": -0.248}, {"member": "a vacancy of O, neutral", "r²SCAN+rVV10": -0.059, "r²SCAN": -0.067, "PBEsol": -0.063, "LDA": -0.063, "HSE06": -0.083}, {"member": "a vacancy of O, with a charge of +2", "r²SCAN+rVV10": -0.402, "r²SCAN": -0.373, "PBEsol": -0.395, "LDA": -0.441, "HSE06": -0.324}], "agreement": {"margin": 0.02, "all methods": {"on_each_member's_sign": {"agree": 3, "disagree": 0}, "on_each_pair's_order": {"agree": 2, "disagree": 1}}, "r²SCAN against r²SCAN+rVV10": {"on_each_member's_sign": {"agree": 3, "disagree": 0}, "on_each_pair's_order": {"agree": 3, "disagree": 0}, "mean_difference": 0.0213, "mean_absolute_difference_as_percent_of_the_mean_size": 10.0, "mean_absolute_difference_in_changes_between_members_as_percent_of_their_mean_size": 14.9}, "PBEsol against r²SCAN+rVV10": {"on_each_member's_sign": {"agree": 3, "disagree": 0}, "on_each_pair's_order": {"agree": 3, "disagree": 0}, "mean_difference": -0.0107, "mean_absolute_difference_as_percent_of_the_mean_size": 5.8, "mean_absolute_difference_in_changes_between_members_as_percent_of_their_mean_size": 12.2}, "LDA against r²SCAN+rVV10": {"on_each_member's_sign": {"agree": 3, "disagree": 0}, "on_each_pair's_order": {"agree": 2, "disagree": 1}, "mean_difference": -0.0557, "mean_absolute_difference_as_percent_of_the_mean_size": 20.9, "mean_absolute_difference_in_changes_between_members_as_percent_of_their_mean_size": 35.0}, "HSE06 against r²SCAN+rVV10": {"on_each_member's_sign": {"agree": 3, "disagree": 0}, "on_each_pair's_order": {"agree": 3, "disagree": 0}, "mean_difference": 0.048, "mean_absolute_difference_as_percent_of_the_mean_size": 24.0, "mean_absolute_difference_in_changes_between_members_as_percent_of_their_mean_size": 33.2}}}, {"quantity": "the highest climb to pass the defect, in the harder direction, less the clean wall's barrier, in eV", "methods_and_checks": ["Plane-wave PAW DFT at 0 K in the DFT code. The structures are r²SCAN+rVV10's, and the other methods are single points on those, scaled to their own lattices. These barriers are for a periodic cell, and none has been checked against a measurement. In AlN eight defects' effects on one changed by 100% of their mean size, on average, in a cell of twice the area. The wall was held flat, so that all the rows of atoms in one plane reverse together. A wall that moves row by row meets lower barriers."], "members": [{"member": "a proton bound to O, with a charge of +1", "note": "Deep in A the defect shifted 1 of the rows beside it by over a third of a reversal. Deep in B the defect shifted 1 of the rows beside it by over a third of a reversal. ", "r²SCAN+rVV10": 0.426, "r²SCAN": 0.39, "PBEsol": 0.372, "LDA": 0.415, "HSE06": 0.359}, {"member": "a vacancy of O, neutral", "r²SCAN+rVV10": 0.097, "r²SCAN": 0.091, "PBEsol": 0.088, "LDA": 0.103, "HSE06": 0.074}, {"member": "a vacancy of O, with a charge of +2", "r²SCAN+rVV10": 0.389, "r²SCAN": 0.373, "PBEsol": 0.343, "LDA": 0.379, "HSE06": 0.377}], "agreement": {"margin": 0.02, "all methods": {"on_each_member's_sign": {"agree": 3, "disagree": 0}, "on_each_pair's_order": {"agree": 2, "disagree": 0, "too_close_to_tell": 1}}, "r²SCAN against r²SCAN+rVV10": {"on_each_member's_sign": {"agree": 3, "disagree": 0}, "on_each_pair's_order": {"agree": 2, "disagree": 0, "too_close_to_tell": 1}, "mean_difference": -0.0193, "mean_absolute_difference_as_percent_of_the_mean_size": 6.4, "mean_absolute_difference_in_changes_between_members_as_percent_of_their_mean_size": 9.1}, "PBEsol against r²SCAN+rVV10": {"on_each_member's_sign": {"agree": 3, "disagree": 0}, "on_each_pair's_order": {"agree": 3, "disagree": 0}, "mean_difference": -0.0363, "mean_absolute_difference_as_percent_of_the_mean_size": 12.0, "mean_absolute_difference_in_changes_between_members_as_percent_of_their_mean_size": 13.7}, "LDA against r²SCAN+rVV10": {"on_each_member's_sign": {"agree": 3, "disagree": 0}, "on_each_pair's_order": {"agree": 3, "disagree": 0}, "mean_difference": -0.005, "mean_absolute_difference_as_percent_of_the_mean_size": 3.0, "mean_absolute_difference_in_changes_between_members_as_percent_of_their_mean_size": 5.2}, "HSE06 against r²SCAN+rVV10": {"on_each_member's_sign": {"agree": 3, "disagree": 0}, "on_each_pair's_order": {"agree": 2, "disagree": 0, "too_close_to_tell": 1}, "mean_difference": -0.034, "mean_absolute_difference_as_percent_of_the_mean_size": 11.2, "mean_absolute_difference_in_changes_between_members_as_percent_of_their_mean_size": 16.7}}}]}